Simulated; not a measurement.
{"property": "binding of a point defect to a dislocation", "host": "Pt", "host_structure": "fcc", "dislocation": "1/2⟨110⟩ edge dislocation", "burgers_vector": "1/2⟨110⟩, 2.77 Å long", "line": "⟨112⟩", "glide_plane": "{111}", "defect": "Ge in place of Pt", "series": ["Substitutes for Pt, and its vacancy, at the 1/2⟨110⟩ edge dislocation in Pt, by defect", "Ge in place of Pt at the dislocations of Pt, by dislocation", "Substitutional Ge at the 1/2⟨110⟩ edge dislocation in fcc elements, by host"], "definition": "The defect's energy in the perfect crystal less that at its best place found at the core, each over the same cell without it, so that a positive value means attraction. The defect is defined by the atoms added and removed, and may take any shape.", "cell": "A periodic cell of 744 atoms, 9.6 Å long along the line, has two straight dislocations of opposite sign. Each lies 25 Å from the nearest other, and the cell was strained to cancel its mean normal stresses across the line, which leaves shear stresses of up to 0.5 GPa. Like dislocations repeat every 43 Å on a glide plane, which makes a split or spread core narrower than a lone one. One dislocation takes the defect.", "method": "Plane-wave PAW DFT in our DFT code, at 0 K, with no vibrations or spin–orbit coupling. Every run has a cutoff of 330 eV (the middle of its fade, and below the program's default for many elements), with our DFT code's larger frozen core for Pt, and Gaussian smearing of 0.25 eV. PBEsol relaxed the structures, at its own lattice. The values in r²SCAN and RPBE are single points on those, scaled to each one's own volume. Each supercell's energy follows our DFT code's search for lower electronic states, magnetic ones included. The reference is a perfect supercell of 288 atoms with the same length along the line. Forces are under 0.02 eV/Å, with the atoms over 11 Å across the line from the defect held, on a 1×1×2 k-mesh that is shifted by a quarter step. Half-shifted meshes of 2×2×7 and 3×3×7 in the two cells, run from the same moments with no new search, change PBEsol's binding by -0.01 eV, which is added to each method's value. They also decide between places within 0.08 eV.", "search": "At the core the learned potential PET-MAD made 47 relaxations, from unlike sites and from random leaps. DFT relaxed 5 structures: the lowest of those and some sites picked for their strain or bonding. The perfect crystal was searched likewise, with 1 in DFT.", "known_errors": "This kind of calculation narrowly missed its check against measurements. r²SCAN gave 9 of 13 bindings within a factor of 1.5 (median error 18%), while H in Al, N in Fe, O in Ta and Ag in Al were 36 to 70% too weak. Differences between like cases had 13 of 16 signs right, but a median error of 53%, where 50% was allowed. That covers only the hosts Al, Fe, Ni, Cu, Ag, Ta and W. In a test with embedded-atom potentials, this cell bound a vacancy 16% more strongly in Al and 26% more strongly in Cu than a cell over twice as wide. In 5 DFT repeats, a line at least half as long again changed the binding by 0.015 eV (3%) on average. In 11 random cases, a search twice as wide and from another seed changed none by over 0.03 eV (3%). On nine bindings in Al, Cu, Mo and W, eight of them in smaller cells, r²SCAN in VASP differed by 0.012 eV (2%) on average, and by at most 0.035 eV (9%). On 27 in Al, Nb and Ta it differed by 0.029 eV (4%) on average, and most for Fe, whose moments differed too: by 0.12 eV (14%) in Ta, and by 0.23 eV in Nb, where our DFT code found no binding. In 58 tests of r²SCAN, PBEsol and RPBE on small cells, these settings gave forces within 0.5% of those at 600 eV with the default cores.", "binding_energy_eV": {"PBEsol": 0.79, "r²SCAN": 1.03, "RPBE": 0.85}, "agreement": "All find attraction. They span 0.24 eV, or 27% of their mean size.", "by_place": {"about": "PBEsol's binding at each unlike place that it relaxed, on the relaxations' mesh, plus the finer meshes' change of the best place's binding. So the other rows can be 0.1 eV off.", "columns": ["x from the core's middle (Å)", "y", "the clean site's volume (% over the crystal's)", "nearest atoms", "binding (eV)"], "rows": [[-0.5, 1.4, 8.3, "7 Pt at 2.39–2.81 Å", 0.79], [-1.9, 1.4, 8.2, "7 Pt at 2.39–2.86 Å", 0.68], [-3.1, -0.9, -1.6, "11 Pt at 2.51–2.91 Å", 0.34], [3.5, -0.9, -1.5, "11 Pt at 2.51–2.90 Å", 0.32], [7.8, -12.2, -0.1, "12 Pt at 2.72–2.79 Å", 0.01, "between the dislocations"]]}, "structures_in_PBEsol": {"about": "Of the main states. Atoms are given in Å from the guest, with z along the line, and at the core y normal to {111}. The crystal's nearest neighbours are 2.77 Å apart. A Löwdin charge depends on its basis, and suits only a comparison of the two places.", "clean_core": {"atoms_unlike_the_crystal's_by_common_neighbour_analysis_in_4.80_ang_of_line": {"hcp": 6, "other": 8}}, "at_the_core": {"ang_from_the_core's_middle": 1.5, "side": "away from the extra half-plane (stretched)", "clean_site's_Voronoi_volume_percent_over_the_crystal's": 8.3, "nearest_atoms": "7 Pt at 2.39–2.81 Å", "ang_off_its_site": 0.55, "host_atoms_that_moved_over_0.3_bonds": 1, "Lowdin_charge_e": -0.28, "moment_added_to_the_cell_muB": 0.0, "atoms": ["Ge 0.00 0.00 0.00", "Pt 0.03 -1.54 -1.83", "Pt 1.55 1.94 -0.03", "Pt -1.54 1.96 -0.05", "Pt -1.80 -0.10 1.73", "Pt 1.73 -0.12 1.80", "Pt -1.25 -2.42 0.54", "Pt 1.32 -2.43 0.53", "Pt 0.02 1.84 -2.42", "Pt -0.02 1.95 2.46", "Pt 3.31 -0.08 -0.78", "Pt -3.31 -0.05 -0.81", "Pt -1.83 -0.10 -3.18", "Pt 1.86 -0.11 -3.17", "Pt 0.04 -2.40 2.93", "Pt -2.50 -2.40 -1.81", "Pt 2.55 -2.42 -1.83"]}, "in_the_perfect_crystal": {"nearest_atoms": "12 Pt at 2.75 Å", "ang_off_its_site": 0.0, "host_atoms_that_moved_over_0.3_bonds": 0, "Lowdin_charge_e": -0.37, "moment_added_to_the_cell_muB": 0.0, "atoms": ["Ge 0.00 0.00 0.00", "Pt 2.75 0.00 0.00", "Pt 1.37 -2.24 -0.79", "Pt -1.37 2.24 0.79", "Pt -2.75 0.00 0.00", "Pt -1.37 -2.24 -0.79", "Pt 0.00 2.24 -1.59", "Pt 0.00 -2.24 1.59", "Pt -1.37 0.00 2.38", "Pt 1.37 2.24 0.79", "Pt 1.37 0.00 -2.38", "Pt -1.37 0.00 -2.38", "Pt 1.37 0.00 2.38", "Pt -2.77 2.26 -1.60", "Pt 2.78 -2.26 1.60", "Pt 2.78 2.27 -1.60", "Pt -2.78 -2.27 1.60", "Pt 0.00 2.26 3.21", "Pt 0.00 -2.26 -3.21"]}}, "run_times": ["PBEsol relaxation of the host alone in the dipole's cell, with a search for lower electronic states, in our DFT code (744 atoms): 290 s on one H100.", "a search of a defect's sites and shapes, with the learned potential PET-MAD, 2 runs (288 to 744 atoms): 134 to 482 s each on 16 vCPUs (AMD EPYC 9755).", "PBEsol relaxation of the defect in the dipole's cell, with a search for lower electronic states, in our DFT code, 5 runs (744 atoms): 230 to 241 s each on one H100.", "PBEsol relaxation of the host after the guest has left, in the dipole's cell, with a search for lower electronic states, in our DFT code (744 atoms): 265 s on one H100.", "PBEsol single point of the host alone in the dipole's cell, on a finer mesh, in our DFT code (744 atoms): 273 s on one H100.", "PBEsol single point of the defect in the dipole's cell, on a finer mesh, in our DFT code (744 atoms): 162 s on one H100.", "r²SCAN single point of the defect in the dipole's cell, with a search for lower electronic states, in our DFT code (744 atoms): 410 s on one H100.", "r²SCAN single point of the host alone in the dipole's cell, with a search for lower electronic states, in our DFT code (744 atoms): 395 s on one H100.", "RPBE single point of the defect in the dipole's cell, with a search for lower electronic states, in our DFT code (744 atoms): 205 s on one H100.", "RPBE single point of the host alone in the dipole's cell, with a search for lower electronic states, in our DFT code (744 atoms): 213 s on one H100.", "PBEsol relaxation of the host alone in the perfect supercell, with a search for lower electronic states, in our DFT code (288 atoms): 32 s on one H100.", "PBEsol relaxation of the defect in the perfect supercell, with a search for lower electronic states, in our DFT code (288 atoms): 44 s on one H100.", "PBEsol single point of the host alone in the perfect supercell, on a finer mesh, in our DFT code (288 atoms): 36 s on one H100.", "PBEsol single point of the defect in the perfect supercell, on a finer mesh, in our DFT code (288 atoms): 34 s on one H100.", "r²SCAN single point of the defect in the perfect supercell, with a search for lower electronic states, in our DFT code (288 atoms): 60 s on one H100.", "r²SCAN single point of the host alone in the perfect supercell, with a search for lower electronic states, in our DFT code (288 atoms): 52 s on one H100.", "RPBE single point of the defect in the perfect supercell, with a search for lower electronic states, in our DFT code (288 atoms): 29 s on one H100.", "RPBE single point of the host alone in the perfect supercell, with a search for lower electronic states, in our DFT code (288 atoms): 32 s on one H100."]}